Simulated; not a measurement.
{"material": "R-3m NaHF₂(11-20) on P6₃mc InN(10-10)", "family": "junctions of semiconductors and insulators", "design": {"substrate": "InN", "film": "NaHF2", "fit": 1}, "method": "One abrupt interface between two stoichiometric slabs in vacuum, at 0 K, with the film strained to the substrate. Indices are on the axes of each space group's standard setting. Each crystal was relaxed beforehand in r²SCAN+rVV10 in VASP. The learned potential PET-MAD ranked its faces and endings, and with D3 chose the arrangement, and but for magnetic metals and some other magnets set the film's thinning and inner displacements and each slab's far face, which DFT holds as they are. r²SCAN+rVV10 in our DFT code (PAW, 480 eV, dipole correction) relaxed up to 6 Å on each side of the interface, and the same atoms of each slab alone, for up to three pairs of endings. The values are those of the pair with the highest work of separation less the cost of its two cuts, which is the potential's less what the bare slabs gain in DFT. Band edges are those of the unstrained bulk crystals in HSE06, plus any spin–orbit shift from r²SCAN in VASP, lined up by the atoms' potentials in each slab's middle, and followed to the interface along any field there.", "check_against_measurements": {"summary": "The valence offsets were compared with published measurements on 103 pairs, whatever face was measured, and the conduction offsets on 40, many of them derived from measured gaps. They were 0.91 and 0.93 eV off (root mean square). Half of the valence offsets were within 0.38 eV, but 19 missed by over 1 eV, and the worst by 3.9 eV. Sorted afterwards, those with a face that is said to be made neutral by a partly filled plane, or with a warning of a field, did no better than predicting no change, and those with a gap of over 6 eV were about 1.2 eV off. The work and the dipole are unchecked. About a fifth of the library was added after this comparison: most of its magnets, ordered alloys and semimetals, every crystal of over 24 atoms, and those with Pr, Nd or a noble gas.", "properties": {"valence offset": {"bar": "missed, with a mean error in a change of 0.92 eV, against a bar of 0.35 and 1.76 for predicting no change", "least_change_taken_as_resolved": "0.95 eV"}, "conduction offset": {"bar": "missed, with a mean error in a change of 0.70 eV, against a bar of 0.35 and 1.42 for predicting no change", "least_change_taken_as_resolved": "0.95 eV"}}}, "known_limit": "Our DFT code often warns that a k-mesh, which is shifted off Γ, lacks the crystal's symmetry. For 107 bulk crystals with that warning, the HSE06 gaps were within 0.1 eV of VASP's. Its effect on the slabs is untested.", "warnings": ["Nothing tests how far the two crystals would react in time, or whether this interface could be grown. Other faces, endings or oxygen contents can give very different values."], "caution": "Some of these results are doubtful; see the notes after them.", "substrate": {"formula": "InN", "space_group": "P6_3mc", "lattice_lengths_A": [3.54, 3.54, 5.723], "face": "(10-10)", "cells_in_the_ending": 1, "outer_planes_before_relaxing": "InN, InN at 1.0 Å", "on_the_relaxed_bare_face": "each element's outermost atom lies at a depth of 0.0 Å for N and 0.3 Å for In", "hse06_gap_eV": 0.68, "r2scan_rvv10_gap_without_spin_orbit_coupling_eV": 0.04, "spin_orbit_coupling_included": true, "bare_ionisation_energy_eV": 5.9, "bare_electron_affinity_eV": 5.21}, "film": {"formula": "NaHF2", "space_group": "R-3m", "lattice_lengths_A": [3.359, 3.359, 13.72], "face": "(11-20)", "cells_in_the_ending": 1, "outer_planes_before_relaxing": "NaHF₂, NaHF₂ at 1.7 Å", "on_the_relaxed_bare_face": "each element's outermost atom lies at a depth of 0.0 Å for H, 0.0 Å for F and 0.1 Å for Na", "note": "The lattice lengths are the unstrained crystal's, and the bare levels the strained film's.", "hse06_gap_eV": 9.41, "r2scan_rvv10_gap_without_spin_orbit_coupling_eV": 7.84, "spin_orbit_coupling_included": false, "bare_ionisation_energy_eV": 9.73, "bare_electron_affinity_eV": 0.32}, "fit": "3 cells of NaHF₂(11-20) on 4 of InN(10-10), with [1-100] along [0001], in 81.0 Å² and 260 atoms; the film is strained by +3.2% and −1.6% in the plane and −2.1% along its normal", "values": {"valence_offset_eV": -5.06, "conduction_offset_eV": 3.67, "work_of_separation_J_per_m2": 0.66, "shortest_distance_across_A": 2.2, "interface_dipole_eV": -1.22, "alignment": "straddling (type I), with the lower conduction edge in InN and the higher valence edge in InN"}, "standard_errors": {}, "definitions": {"valence_offset_eV": "The film's valence edge less the substrate's.", "conduction_offset_eV": "The film's conduction edge less the substrate's.", "work_of_separation_J_per_m2": "The energy to part the interface into two relaxed slabs, with the film still strained.", "shortest_distance_across_A": "The shortest distance between an atom of the substrate and one of the film.", "interface_dipole_eV": "How far joining raises the film's levels against the substrate's, from where a common vacuum level puts them."}, "search": ["the learned potential PET-MAD, with D3's dispersion, relaxed 32 placings, and has a work of separation of 0.61 J/m² for this one", "InN ends, before relaxing and in one cell of its face, in InN, InN at 1.0 Å", "NaHF₂ ends, before relaxing and in one cell of its face, in NaHF₂, NaHF₂ at 1.7 Å"], "other_endings": [], "bonding": "shortest distance across 2.20 Å (F–In, the film's atom first); contacts within 1.17 times their covalent radii and 0.7 Å of both atoms' shortest: F–In 2.5 per nm² at 2.20–2.31 Å, Na–N 4.9 per nm² at 2.31–2.56 Å, Na–In 1.2 per nm² at 3.03 Å", "structure": {"cell_A": [[0.0, 5.723, 0.0], [-14.162, 0.0, 0.0], [0.0, 0.0, 56.0]], "symbols": "In N In N In N In N In N In N In N In N In N In N In N In N In N In N In N In N In N In N In N In N In N In N In N In N In N In N In N In N In N In N In N In N In N In N In N In N In N In N In N In N In N In N In N In N In N In N In N In N In N In N In N In N In N In N In N In N In N In N In N In N In N In N In N In N Na H F F Na H F F Na H F F Na H F F Na H F F Na H F F Na H F F Na H F F Na H F F Na H F F Na H F F Na H F F Na H F F Na H F F Na H F F Na H F F Na H F F Na H F F Na H F F Na H F F Na H F F Na H F F Na H F F Na H F F Na H F F Na H F F Na H F F Na H F F Na H F F Na H F F Na H F F Na H F F Na H F F", "substrate_atoms": 128, "positions_from_the_learned_potential_A": [[-8.85, 5.55, 7.64], [-8.85, 3.54, 7.36], [-10.62, 2.88, 8.29], [-10.62, 0.72, 8.37], [-7.08, 5.71, 10.47], [-7.08, 3.56, 10.4], [-8.85, 2.89, 11.42], [-8.85, 0.71, 11.43], [-8.85, 0.01, 13.48], [-8.85, 3.57, 13.48], [-10.62, 2.87, 14.5], [-10.62, 0.7, 14.5], [-7.08, 0.01, 16.54], [-7.08, 3.57, 16.54], [-8.85, 2.87, 17.57], [-8.85, 0.7, 17.57], [-8.85, 0.01, 19.61], [-8.85, 3.57, 19.61], [-10.62, 2.87, 20.63], [-10.62, 0.7, 20.63], [-7.08, 0.01, 22.68], [-7.08, 3.57, 22.68], [-8.85, 2.87, 23.7], [-8.85, 0.7, 23.7], [-8.84, 0.01, 25.75], [-8.85, 3.57, 25.73], [-10.62, 2.85, 26.7], [-10.61, 0.69, 26.73], [-7.04, 5.72, 28.9], [-7.09, 3.56, 28.78], [-8.83, 2.67, 29.62], [-8.86, 0.61, 29.84], [-5.31, 5.55, 7.64], [-5.31, 3.54, 7.36], [-7.08, 2.88, 8.29], [-7.08, 0.72, 8.37], [-3.54, 5.71, 10.47], [-3.54, 3.56, 10.4], [-5.31, 2.89, 11.42], [-5.31, 0.71, 11.43], [-5.31, 0.01, 13.48], [-5.31, 3.57, 13.48], [-7.08, 2.87, 14.5], [-7.08, 0.7, 14.5], [-3.54, 0.01, 16.54], [-3.54, 3.57, 16.54], [-5.31, 2.87, 17.57], [-5.31, 0.7, 17.57], [-5.31, 0.01, 19.61], [-5.31, 3.57, 19.61], [-7.08, 2.87, 20.63], [-7.08, 0.7, 20.63], [-3.54, 0.01, 22.68], [-3.54, 3.57, 22.68], [-5.31, 2.87, 23.7], [-5.31, 0.7, 23.7], [-5.33, 0.02, 25.74], [-5.31, 3.57, 25.73], [-7.08, 2.85, 26.72], [-7.09, 0.69, 26.79], [-3.54, 0.05, 28.75], [-3.56, 3.61, 28.74], [-5.31, 2.73, 29.56], [-5.25, 0.67, 29.85], [-1.77, 5.55, 7.64], [-1.77, 3.54, 7.36], [-3.54, 2.88, 8.29], [-3.54, 0.72, 8.37], [-0.0, 5.71, 10.47], [-0.0, 3.56, 10.4], [-1.77, 2.89, 11.42], [-1.77, 0.71, 11.43], [-1.77, 0.01, 13.48], [-1.77, 3.57, 13.48], [-3.54, 2.87, 14.5], [-3.54, 0.7, 14.5], [-0.0, 0.01, 16.54], [-0.0, 3.57, 16.54], [-1.77, 2.87, 17.57], [-1.77, 0.7, 17.57], [-1.77, 0.01, 19.61], [-1.77, 3.57, 19.61], [-3.54, 2.87, 20.63], [-3.54, 0.7, 20.63], [-0.0, 0.01, 22.68], [-0.0, 3.57, 22.68], [-1.77, 2.87, 23.7], [-1.77, 0.7, 23.7], [-1.75, 0.03, 25.74], [-1.76, 3.58, 25.74], [-3.54, 2.87, 26.7], [-3.54, 0.71, 26.69], [-0.07, 0.05, 28.92], [-0.02, 3.59, 28.88], [-1.84, 2.83, 29.72], [-1.86, 0.75, 29.86], [-12.39, 5.55, 7.64], [-12.39, 3.54, 7.36], [-0.0, 2.88, 8.29], [-0.0, 0.72, 8.37], [-10.62, 5.71, 10.47], [-10.62, 3.56, 10.4], [-12.39, 2.89, 11.42], [-12.39, 0.71, 11.43], [-12.39, 0.01, 13.48], [-12.39, 3.57, 13.48], [-14.16, 2.87, 14.5], [-14.16, 0.7, 14.5], [-10.62, 0.01, 16.54], [-10.62, 3.57, 16.54], [-12.39, 2.87, 17.57], [-12.39, 0.7, 17.57], [-12.39, 0.01, 19.61], [-12.39, 3.57, 19.61], [-14.16, 2.87, 20.63], [-14.16, 0.7, 20.63], [-10.62, 0.01, 22.68], [-10.62, 3.57, 22.68], [-12.39, 2.87, 23.7], [-12.39, 0.7, 23.7], [-12.41, 0.02, 25.77], [-12.41, 3.57, 25.75], [-0.02, 2.87, 26.78], [-0.01, 0.71, 26.8], [-10.61, 5.7, 28.81], [-10.59, 3.53, 28.77], [-12.38, 2.69, 29.59], [-12.39, 0.63, 29.78], [-13.52, 3.16, 48.56], [-1.71, 5.07, 48.64], [-2.84, 5.2, 48.63], [-0.58, 4.95, 48.64], [-13.52, 0.3, 47.05], [-1.72, 2.21, 46.94], [-2.85, 2.22, 46.95], [-0.59, 2.21, 46.96], [-13.53, 3.16, 45.27], [-1.72, 5.07, 45.31], [-2.86, 5.06, 45.31], [-0.58, 5.09, 45.32], [-13.53, 0.3, 43.62], [-1.73, 2.21, 43.62], [-2.86, 2.23, 43.62], [-0.6, 2.18, 43.62], [-13.53, 3.16, 41.97], [-1.73, 5.07, 41.97], [-2.86, 5.1, 41.97], [-0.6, 5.05, 41.97], [-13.53, 0.3, 40.33], [-1.73, 2.21, 40.33], [-2.86, 2.23, 40.33], [-0.6, 2.18, 40.33], [-13.53, 3.16, 38.68], [-1.73, 5.07, 38.68], [-2.86, 5.1, 38.68], [-0.6, 5.05, 38.68], [-13.53, 0.3, 37.04], [-1.73, 2.21, 37.04], [-2.86, 2.23, 37.04], [-0.6, 2.18, 37.04], [-13.57, 3.28, 35.37], [-1.88, 4.96, 35.35], [-2.99, 4.88, 35.16], [-0.76, 5.06, 35.54], [-13.89, 0.46, 34.0], [-1.86, 2.11, 33.68], [-3.02, 1.83, 33.46], [-0.83, 2.32, 33.89], [-12.28, 5.27, 31.83], [-1.27, 4.57, 32.02], [-2.42, 4.02, 31.67], [-0.36, 4.96, 32.27], [-4.08, 1.26, 48.56], [-6.43, 3.17, 48.64], [-7.56, 3.29, 48.63], [-5.3, 3.04, 48.64], [-4.08, 4.12, 47.05], [-6.44, 0.3, 46.94], [-7.58, 0.31, 46.95], [-5.31, 0.3, 46.96], [-4.09, 1.25, 45.27], [-6.45, 3.16, 45.31], [-7.58, 3.15, 45.31], [-5.3, 3.18, 45.32], [-4.09, 4.12, 43.62], [-6.45, 0.3, 43.62], [-7.58, 0.33, 43.62], [-5.32, 0.28, 43.62], [-4.09, 1.25, 41.97], [-6.45, 3.16, 41.97], [-7.58, 3.19, 41.97], [-5.32, 3.14, 41.97], [-4.09, 4.12, 40.33], [-6.45, 0.3, 40.33], [-7.58, 0.33, 40.33], [-5.32, 0.28, 40.33], [-4.09, 1.25, 38.68], [-6.45, 3.16, 38.68], [-7.58, 3.19, 38.68], [-5.32, 3.14, 38.68], [-4.09, 4.12, 37.04], [-6.45, 0.3, 37.04], [-7.58, 0.33, 37.04], [-5.32, 0.28, 37.04], [-4.15, 1.13, 35.3], [-6.45, 3.13, 35.32], [-7.6, 3.21, 35.32], [-5.33, 3.07, 35.3], [-4.14, 3.77, 33.49], [-6.37, 0.26, 33.51], [-7.55, 0.45, 33.6], [-5.29, 0.08, 33.48], [-3.6, 0.47, 31.75], [-6.85, 3.32, 31.81], [-8.1, 3.32, 31.76], [-5.78, 3.32, 31.81], [-8.8, 5.07, 48.56], [-11.15, 1.26, 48.64], [-12.28, 1.38, 48.63], [-10.02, 1.14, 48.64], [-8.8, 2.21, 47.05], [-11.16, 4.12, 46.94], [-12.3, 4.12, 46.95], [-10.03, 4.11, 46.96], [-8.81, 5.07, 45.27], [-11.17, 1.26, 45.31], [-12.3, 1.25, 45.31], [-10.02, 1.27, 45.32], [-8.81, 2.21, 43.62], [-11.17, 4.12, 43.62], [-12.3, 4.14, 43.62], [-10.04, 4.09, 43.62], [-8.81, 5.07, 41.97], [-11.17, 1.26, 41.97], [-12.3, 1.28, 41.97], [-10.04, 1.23, 41.97], [-8.81, 2.21, 40.33], [-11.17, 4.12, 40.33], [-12.3, 4.14, 40.33], [-10.04, 4.09, 40.33], [-8.81, 5.07, 38.68], [-11.17, 1.26, 38.68], [-12.3, 1.28, 38.68], [-10.04, 1.23, 38.68], [-8.81, 2.21, 37.04], [-11.17, 4.12, 37.04], [-12.3, 4.14, 37.04], [-10.04, 4.09, 37.04], [-8.77, 5.15, 35.38], [-11.21, 1.35, 35.37], [-12.36, 1.4, 35.36], [-10.07, 1.3, 35.39], [-8.91, 2.33, 33.73], [-11.17, 4.45, 33.92], [-12.27, 4.61, 34.01], [-10.03, 4.31, 33.71], [-8.95, 5.45, 32.03], [-11.16, 2.1, 32.11], [-11.71, 3.14, 31.61], [-10.72, 1.27, 32.55]], "relaxed_positions_A": [[-8.85, 5.55, 7.64], [-8.85, 3.54, 7.36], [-10.62, 2.88, 8.29], [-10.62, 0.72, 8.37], [-7.08, 5.71, 10.47], [-7.08, 3.56, 10.4], [-8.85, 2.89, 11.42], [-8.85, 0.71, 11.43], [-8.85, 0.01, 13.48], [-8.85, 3.57, 13.48], [-10.62, 2.87, 14.5], [-10.62, 0.7, 14.5], [-7.08, 0.01, 16.54], [-7.08, 3.57, 16.54], [-8.85, 2.87, 17.57], [-8.85, 0.7, 17.57], [-8.85, 0.01, 19.61], [-8.85, 3.57, 19.61], [-10.62, 2.87, 20.63], [-10.62, 0.7, 20.63], [-7.08, 0.01, 22.68], [-7.08, 3.57, 22.68], [-8.85, 2.87, 23.7], [-8.85, 0.7, 23.7], [-8.84, 0.02, 25.75], [-8.84, 3.57, 25.73], [-10.62, 2.85, 26.71], [-10.62, 0.69, 26.74], [-7.04, 5.71, 28.9], [-7.08, 3.55, 28.78], [-8.83, 2.67, 29.63], [-8.85, 0.61, 29.84], [-5.31, 5.55, 7.64], [-5.31, 3.54, 7.36], [-7.08, 2.88, 8.29], [-7.08, 0.72, 8.37], [-3.54, 5.71, 10.47], [-3.54, 3.56, 10.4], [-5.31, 2.89, 11.42], [-5.31, 0.71, 11.43], [-5.31, 0.01, 13.48], [-5.31, 3.57, 13.48], [-7.08, 2.87, 14.5], [-7.08, 0.7, 14.5], [-3.54, 0.01, 16.54], [-3.54, 3.57, 16.54], [-5.31, 2.87, 17.57], [-5.31, 0.7, 17.57], [-5.31, 0.01, 19.61], [-5.31, 3.57, 19.61], [-7.08, 2.87, 20.63], [-7.08, 0.7, 20.63], [-3.54, 0.01, 22.68], [-3.54, 3.57, 22.68], [-5.31, 2.87, 23.7], [-5.31, 0.7, 23.7], [-5.32, 0.02, 25.74], [-5.32, 3.57, 25.73], [-7.08, 2.85, 26.72], [-7.07, 0.68, 26.8], [-3.54, 0.04, 28.76], [-3.55, 3.6, 28.77], [-5.31, 2.72, 29.58], [-5.25, 0.67, 29.87], [-1.77, 5.55, 7.64], [-1.77, 3.54, 7.36], [-3.54, 2.88, 8.29], [-3.54, 0.72, 8.37], [-0.0, 5.71, 10.47], [-0.0, 3.56, 10.4], [-1.77, 2.89, 11.42], [-1.77, 0.71, 11.43], [-1.77, 0.01, 13.48], [-1.77, 3.57, 13.48], [-3.54, 2.87, 14.5], [-3.54, 0.7, 14.5], [0.0, 0.01, 16.54], [0.0, 3.57, 16.54], [-1.77, 2.87, 17.57], [-1.77, 0.7, 17.57], [-1.77, 0.01, 19.61], [-1.77, 3.57, 19.61], [-3.54, 2.87, 20.63], [-3.54, 0.7, 20.63], [0.0, 0.01, 22.68], [0.0, 3.57, 22.68], [-1.77, 2.87, 23.7], [-1.77, 0.7, 23.7], [-1.75, 0.02, 25.74], [-1.76, 3.58, 25.74], [-3.53, 2.87, 26.71], [-3.54, 0.72, 26.71], [-0.07, 0.04, 28.93], [-0.02, 3.58, 28.88], [-1.82, 2.82, 29.74], [-1.86, 0.74, 29.89], [-12.39, 5.55, 7.64], [-12.39, 3.54, 7.36], [0.0, 2.88, 8.29], [-0.0, 0.72, 8.37], [-10.62, 5.71, 10.47], [-10.62, 3.56, 10.4], [-12.39, 2.89, 11.42], [-12.39, 0.71, 11.43], [-12.39, 0.01, 13.48], [-12.39, 3.57, 13.48], [-14.16, 2.87, 14.5], [-14.16, 0.7, 14.5], [-10.62, 0.01, 16.54], [-10.62, 3.57, 16.54], [-12.39, 2.87, 17.57], [-12.39, 0.7, 17.57], [-12.39, 0.01, 19.61], [-12.39, 3.57, 19.61], [-14.16, 2.87, 20.63], [-14.16, 0.7, 20.63], [-10.62, 0.01, 22.68], [-10.62, 3.57, 22.68], [-12.39, 2.87, 23.7], [-12.39, 0.7, 23.7], [-12.41, 0.02, 25.76], [-12.41, 3.56, 25.76], [-0.02, 2.87, 26.78], [-0.01, 0.7, 26.81], [-10.61, 5.7, 28.81], [-10.59, 3.53, 28.79], [-12.38, 2.68, 29.59], [-12.39, 0.62, 29.8], [-13.51, 3.18, 48.55], [-1.71, 5.09, 48.63], [-2.84, 5.22, 48.62], [-0.58, 4.97, 48.63], [-13.52, 0.32, 47.04], [-1.72, 2.23, 46.93], [-2.85, 2.23, 46.94], [-0.58, 2.22, 46.95], [-13.53, 3.18, 45.26], [-1.72, 5.09, 45.31], [-2.86, 5.08, 45.3], [-0.58, 5.1, 45.31], [-13.53, 0.32, 43.61], [-1.72, 2.23, 43.61], [-2.86, 2.25, 43.61], [-0.59, 2.2, 43.61], [-13.53, 3.18, 41.96], [-1.72, 5.09, 41.96], [-2.86, 5.11, 41.96], [-0.59, 5.06, 41.96], [-13.53, 0.32, 40.32], [-1.72, 2.23, 40.32], [-2.86, 2.25, 40.32], [-0.59, 2.2, 40.32], [-13.53, 3.18, 38.67], [-1.72, 5.09, 38.67], [-2.86, 5.11, 38.67], [-0.59, 5.06, 38.68], [-13.53, 0.32, 37.03], [-1.72, 2.23, 37.03], [-2.86, 2.25, 37.03], [-0.59, 2.2, 37.03], [-13.57, 3.3, 35.33], [-1.88, 4.97, 35.35], [-2.99, 4.89, 35.17], [-0.75, 5.09, 35.53], [-13.86, 0.49, 33.97], [-1.85, 2.14, 33.66], [-3.02, 1.85, 33.49], [-0.82, 2.34, 33.85], [-12.27, 5.24, 31.82], [-1.25, 4.53, 32.0], [-2.38, 3.98, 31.66], [-0.34, 4.95, 32.28], [-4.07, 1.27, 48.55], [-6.43, 3.18, 48.63], [-7.56, 3.31, 48.62], [-5.3, 3.06, 48.63], [-4.08, 4.14, 47.04], [-6.44, 0.32, 46.93], [-7.57, 0.33, 46.94], [-5.3, 0.32, 46.95], [-4.08, 1.27, 45.26], [-6.44, 3.18, 45.31], [-7.58, 3.17, 45.3], [-5.3, 3.2, 45.31], [-4.09, 4.13, 43.61], [-6.45, 0.32, 43.61], [-7.58, 0.34, 43.61], [-5.31, 0.29, 43.61], [-4.09, 1.27, 41.96], [-6.45, 3.18, 41.96], [-7.58, 3.21, 41.96], [-5.31, 3.16, 41.96], [-4.09, 4.13, 40.32], [-6.45, 0.32, 40.32], [-7.58, 0.34, 40.32], [-5.31, 0.29, 40.32], [-4.09, 1.27, 38.67], [-6.45, 3.18, 38.67], [-7.58, 3.21, 38.67], [-5.31, 3.16, 38.68], [-4.09, 4.13, 37.03], [-6.45, 0.32, 37.03], [-7.58, 0.34, 37.03], [-5.31, 0.29, 37.03], [-4.14, 1.14, 35.29], [-6.46, 3.13, 35.32], [-7.6, 3.2, 35.33], [-5.33, 3.07, 35.32], [-4.17, 3.78, 33.48], [-6.37, 0.27, 33.56], [-7.56, 0.46, 33.63], [-5.29, 0.09, 33.53], [-3.6, 0.52, 31.75], [-6.84, 3.33, 31.82], [-8.09, 3.32, 31.77], [-5.78, 3.33, 31.82], [-8.79, 5.09, 48.55], [-11.15, 1.28, 48.63], [-12.28, 1.4, 48.62], [-10.02, 1.15, 48.63], [-8.8, 2.23, 47.04], [-11.16, 4.13, 46.93], [-12.29, 4.14, 46.94], [-10.02, 4.13, 46.95], [-8.8, 5.09, 45.26], [-11.16, 1.27, 45.31], [-12.3, 1.26, 45.3], [-10.02, 1.29, 45.31], [-8.81, 2.23, 43.61], [-11.17, 4.14, 43.61], [-12.3, 4.16, 43.61], [-10.03, 4.11, 43.61], [-8.81, 5.09, 41.96], [-11.17, 1.27, 41.96], [-12.3, 1.3, 41.96], [-10.03, 1.25, 41.96], [-8.81, 2.23, 40.32], [-11.17, 4.14, 40.32], [-12.3, 4.16, 40.32], [-10.03, 4.11, 40.32], [-8.81, 5.09, 38.67], [-11.17, 1.27, 38.67], [-12.3, 1.3, 38.67], [-10.03, 1.25, 38.68], [-8.81, 2.23, 37.03], [-11.17, 4.14, 37.03], [-12.3, 4.16, 37.03], [-10.03, 4.11, 37.03], [-8.76, 5.16, 35.36], [-11.21, 1.35, 35.37], [-12.36, 1.42, 35.37], [-10.08, 1.31, 35.4], [-8.92, 2.33, 33.7], [-11.15, 4.46, 33.92], [-12.25, 4.63, 34.02], [-10.02, 4.31, 33.71], [-8.9, 5.45, 32.01], [-11.17, 2.09, 32.14], [-11.72, 3.12, 31.65], [-10.71, 1.26, 32.56]], "largest_force_eV_per_A": 0.097}, "notes_on_the_results": {"warnings": ["r²SCAN all but closes InN's gap, so its edges are less sure.", "The joined cell has rearranged, moving an atom of Na in NaHF₂ by 2.4 Å, and another search could end elsewhere."]}, "run_times": ["structure search with the learned potential PET-MAD and D3 (260 atoms): 1,114 s on 16 vCPUs (AMD EPYC).", "r²SCAN+rVV10 potentials and edges of a bulk crystal in our DFT code, 2 runs (4 atoms): 4 s each on 16 vCPUs (AMD EPYC).", "HSE06 band edges of a bulk crystal in our DFT code, 2 runs (4 atoms): 6 to 9 s each on 16 vCPUs (AMD EPYC, Intel Xeon).", "r²SCAN+rVV10 relaxation of a slab in our DFT code, 3 runs (128 to 260 atoms): 63 to 1,425 s each on 16 vCPUs (AMD EPYC, Intel Xeon).", "r²SCAN+rVV10 single point of a slab in our DFT code, 3 runs (128 to 260 atoms): 57 to 258 s each on 16 vCPUs (AMD EPYC)."]}